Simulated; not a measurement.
{"material": "Fm-3m HfN(100) on I4mm BaSrTi₂O₆(100) [perovskite (110)]", "family": "metals on semiconductors and insulators", "design": {"substrate": "BaSrTi2O6", "film": "HfN", "fit": 1}, "method": "One abrupt interface between two stoichiometric slabs in vacuum, at 0 K, with the film strained to the substrate. Indices are on the axes of each space group's standard setting. Each crystal was relaxed beforehand in r²SCAN+rVV10 in VASP. The learned potential PET-MAD ranked its faces and endings, and with D3 chose the arrangement, and but for magnetic metals and some other magnets set the film's thinning and inner displacements and each slab's far face, which DFT holds as they are. r²SCAN+rVV10 in our DFT code (PAW, 480 eV, dipole correction) relaxed up to 6 Å on each side of the interface, and the same atoms of each slab alone, for up to three pairs of endings. The values are those of the pair with the highest work of separation less the cost of its two cuts, which is the potential's less what the bare slabs gain in DFT. Band edges are those of the unstrained bulk crystals in HSE06, plus any spin–orbit shift from r²SCAN in VASP, lined up by the atoms' potentials in each slab's middle, and followed to the interface along any field there.", "check_against_measurements": {"summary": "The barriers were compared with published measurements on 249 pairs, whatever face was measured and with a pair's two barriers related by its measured gap, and were 0.45 eV off for electrons and 0.53 for holes (root mean square), with the largest misses on wide gaps. Their differences between two substrates under one metal beat predicting none, though for electrons only narrowly without the gaps of over 5 eV, but those between two metals on one substrate didn't: they were 0.44 eV off against 0.38, though 70% of those measured at 0.2 eV or more had the right sign. The works were compared with those of 62 pairs, mostly from liquid drops on ceramics or glass and then raised by 28% (the median by which the solid metals' calculated surface energies exceed their liquids' measured surface tensions), and were 0.76 J/m² too high on average, most of all on nitrides, SiC and diamond, and their differences were worse than predicting none (1.04 against 0.54 J/m²). The dipole is unchecked. Where two metals' barriers were calculated to differ by 0.65 eV or more, the measured difference was typically a third of that, so a ranking of metals is the calculation's, and may not hold in real contacts. The 25 electron barriers that were calculated at 0.6 eV or less, with 1.5 eV or more for holes, were 0.5 eV too low on average. About a fifth of the library was added after this comparison: most of its magnets, ordered alloys and semimetals, every crystal of over 24 atoms, and those with Pr, Nd or a noble gas. Eleven electron barriers with those metals, seven of them Cr's, were then 0.77 eV off, or 0.43 without Cr on BN, which was 2.2 eV too low. Three more were stopped unfinished.", "properties": {"electron barrier": {"bar": "missed, with an error in a change of substrate of 0.63 eV, against a bar of 0.40 and 1.31 for predicting no change", "least_change_taken_as_resolved": "0.65 eV"}, "hole barrier": {"bar": "missed, with an error in a change of substrate of 0.80 eV, against a bar of 0.40 and 1.71 for predicting no change", "least_change_taken_as_resolved": "0.8 eV"}}, "failed": {"a barrier's change between two metals on one substrate": "an error of 0.44 eV, against a bar of 0.40 and 0.38 for predicting no change", "work of separation": "an error in a change of 1.04 J/m², against a bar of 0.45 and 0.54 for predicting no change"}}, "known_limit": "Against measurements of liquid metals on crystals with a gap, this method's works of separation did worse than predicting no change. They are those of ideal, clean faces, and can be many times the measured ones, above all on diamond, SiC and nitrides. Our DFT code often warns that a k-mesh, which is shifted off Γ, lacks the crystal's symmetry. For 107 bulk crystals with that warning, the HSE06 gaps were within 0.1 eV of VASP's. Its effect on the slabs is untested.", "warnings": ["BaSrTi₂O₆ is a small ordered cell, which stands for a crystal whose mixed atoms are usually disordered. Its gap and band edges may differ from a random one's by a few tenths of an eV.", "Nothing tests how far the two crystals would react in time, or whether this interface could be grown. Other faces, endings or oxygen contents can give very different values."], "caution": "Some of these results are doubtful; see the notes after them.", "substrate": {"formula": "BaSrTi2O6", "space_group": "I4mm", "lattice_lengths_A": [5.577, 5.577, 7.928], "face": "(100)", "cells_in_the_ending": 1, "outer_planes_before_relaxing": "O₂, BaSrTi₂O₂ at 1.4 Å, O₄ at 2.8 Å (the cut goes through a plane of O₄, and leaves it partly filled, with O₂)", "on_the_relaxed_bare_face": "each element's outermost atom lies at a depth of 0.0 Å for O, 0.9 Å for Ba, 1.1 Å for Sr and 1.2 Å for Ti", "hse06_gap_eV": 3.31, "r2scan_rvv10_gap_without_spin_orbit_coupling_eV": 2.23, "spin_orbit_coupling_included": true, "bare_ionisation_energy_eV": 7.02, "bare_electron_affinity_eV": 3.72}, "film": {"formula": "HfN", "space_group": "Fm-3m", "lattice_lengths_A": [4.514, 4.514, 4.514], "face": "(100)", "cells_in_the_ending": 1, "outer_planes_before_relaxing": "HfN, HfN at 2.3 Å", "on_the_relaxed_bare_face": "each element's outermost atom lies at a depth of 0.0 Å for N and 0.2 Å for Hf", "note": "The lattice lengths are the unstrained crystal's, and the bare levels the strained film's.", "bare_work_function_eV": 2.2}, "fit": "9 cells of HfN(100) on 2 of BaSrTi₂O₆(100), with [011] along [011], in 88.4 Å² and 248 atoms; the film is strained by +1.2% and −4.7% in the plane and +0.7% along its normal", "values": {"electron_barrier_eV": 0.01, "hole_barrier_eV": 3.29, "work_of_separation_J_per_m2": 1.96, "shortest_distance_across_A": 1.98, "interface_dipole_eV": -1.53}, "standard_errors": {"electron_barrier_eV": 0.2, "hole_barrier_eV": 0.2, "interface_dipole_eV": 0.2}, "definitions": {"electron_barrier_eV": "The substrate's conduction edge less the Fermi level.", "hole_barrier_eV": "The Fermi level less the substrate's valence edge.", "work_of_separation_J_per_m2": "The energy to part the interface into two relaxed slabs, with the film still strained.", "shortest_distance_across_A": "The shortest distance between an atom of the substrate and one of the film.", "interface_dipole_eV": "How far joining raises the film's levels against the substrate's, from where a common vacuum level puts them.", "standard_errors": "Rough allowances for tied endings, a field in a slab, charge in r²SCAN's bands or a semimetal's gap on the k-mesh. They aren't statistical, and leave out the method's own error."}, "search": ["the learned potential PET-MAD, with D3's dispersion, relaxed 32 placings, and has a work of separation of 1.81 J/m² for this one", "BaSrTi₂O₆ ends, before relaxing and in one cell of its face, in O₂, BaSrTi₂O₂ at 1.4 Å, O₄ at 2.8 Å (the cut goes through a plane of O₄, and leaves it partly filled, with O₂)", "HfN ends, before relaxing and in one cell of its face, in HfN, HfN at 2.3 Å", "BaSrTi₂O₆'s indices are on its ordered cell's axes, and its (100) is the (110) face of its parent perovskite"], "other_endings": [], "bonding": "shortest distance across 1.98 Å (Hf–O, the film's atom first); contacts within 1.17 times their covalent radii and 0.7 Å of both atoms' shortest: Hf–O 7.9 per nm² at 1.98–2.26 Å, N–Ba 1.1 per nm² at 3.19 Å, Hf–Ba 2.3 per nm² at 3.54–3.68 Å, Hf–Ti 1.1 per nm² at 3.82 Å", "structure": {"cell_A": [[5.577, 7.928, 0.0], [-5.577, 7.928, 0.0], [0.0, 0.0, 46.08]], "symbols": "O O Ba Sr Ti Ti O O O O O O Ba Sr Ti Ti O O O O O O Ba Sr Ti Ti O O O O O O Ba Sr Ti Ti O O O O O O Ba Sr Ti Ti O O O O O O Ba Sr Ti Ti O O O O O O Ba Sr Ti Ti O O O O O O Ba Sr Ti Ti O O O O O O Ba Sr Ti Ti O O O O O O Ba Sr Ti Ti O O O O O O Ba Sr Ti Ti O O O O O O Ba Sr Ti Ti O O O O O O Ba Sr Ti Ti O O O O O O Ba Sr Ti Ti O O O O Hf N Hf N Hf N Hf N Hf N Hf N Hf N Hf N Hf N Hf N Hf N Hf N Hf N Hf N Hf N Hf N Hf N Hf N Hf N Hf N Hf N Hf N Hf N Hf N Hf N Hf N Hf N Hf N Hf N Hf N Hf N Hf N Hf N Hf N Hf N Hf N Hf N Hf N Hf N Hf N Hf N Hf N Hf N Hf N Hf N Hf N Hf N Hf N Hf N Hf N Hf N Hf N Hf N Hf N", "substrate_atoms": 140, "positions_from_the_learned_potential_A": [[1.21, 2.05, 6.83], [-1.24, 13.71, 6.83], [-0.0, 7.88, 7.76], [-0.03, 3.92, 8.0], [3.04, 5.9, 8.0], [-3.07, 9.89, 7.99], [2.77, 7.87, 7.88], [-2.77, 11.82, 7.99], [4.06, 5.95, 9.49], [1.21, 5.86, 9.19], [-4.08, 9.79, 9.48], [-1.24, 9.83, 9.21], [-2.8, 11.86, 10.76], [2.8, 7.92, 10.75], [-0.06, 1.98, 10.72], [0.05, 5.98, 10.72], [-0.01, 3.87, 10.71], [0.02, 7.84, 10.73], [-4.18, 9.84, 12.12], [-1.4, 9.84, 12.12], [-1.39, 13.8, 12.13], [1.39, 5.87, 12.13], [-0.0, 7.89, 13.52], [0.0, 3.95, 13.52], [2.79, 5.95, 13.52], [-2.79, 9.91, 13.52], [2.79, 7.84, 13.52], [-2.79, 11.81, 13.52], [-1.39, 13.8, 14.91], [1.39, 5.87, 14.91], [-4.18, 9.84, 14.92], [-1.4, 9.84, 14.92], [-2.79, 11.86, 16.31], [2.79, 7.92, 16.31], [0.0, 1.98, 16.31], [0.0, 5.95, 16.31], [0.0, 3.88, 16.31], [-0.0, 7.84, 16.31], [-4.18, 9.84, 17.7], [-1.4, 9.84, 17.7], [-1.39, 13.8, 17.71], [1.39, 5.87, 17.71], [-0.0, 7.89, 19.1], [-0.0, 3.95, 19.1], [2.79, 5.95, 19.1], [-2.79, 9.91, 19.1], [2.79, 7.84, 19.1], [-2.79, 11.81, 19.1], [-1.42, 13.82, 20.56], [1.35, 5.89, 20.52], [-4.15, 9.85, 20.57], [-1.35, 9.85, 20.52], [-2.79, 11.84, 21.82], [2.83, 7.9, 21.79], [0.01, 1.91, 21.88], [0.02, 5.93, 21.85], [-0.01, 3.96, 22.0], [0.01, 7.88, 21.98], [-4.23, 9.83, 23.42], [-1.49, 9.65, 23.26], [-1.34, 13.87, 23.42], [1.49, 6.11, 23.26], [0.0, 7.88, 24.81], [-0.01, 3.95, 24.5], [2.68, 5.82, 24.59], [-2.67, 9.94, 24.59], [2.99, 7.75, 25.45], [-2.78, 11.85, 24.5], [1.26, 5.49, 25.82], [-1.26, 10.28, 25.82], [1.21, 9.98, 6.83], [-1.24, 5.78, 6.83], [-0.0, 15.81, 7.76], [-0.03, 11.84, 8.0], [-2.54, 5.9, 8.0], [2.51, 9.89, 7.99], [-2.81, 7.87, 7.88], [2.8, 11.82, 7.99], [-1.52, 5.95, 9.49], [1.21, 13.79, 9.19], [1.5, 9.79, 9.48], [-1.24, 1.91, 9.21], [2.77, 11.86, 10.76], [-2.78, 7.92, 10.75], [-0.06, 9.91, 10.72], [0.05, 13.91, 10.72], [-0.01, 11.8, 10.71], [0.02, 15.77, 10.73], [1.4, 9.84, 12.12], [4.18, 9.84, 12.12], [-1.39, 5.87, 12.13], [1.39, 13.8, 12.13], [-0.0, 15.82, 13.52], [-0.0, 11.88, 13.52], [-2.79, 5.95, 13.52], [2.79, 9.91, 13.52], [-2.79, 7.84, 13.52], [2.79, 11.81, 13.52], [-1.39, 5.87, 14.91], [1.39, 13.8, 14.91], [1.4, 9.84, 14.92], [4.18, 9.84, 14.92], [2.79, 11.86, 16.31], [-2.79, 7.92, 16.31], [0.0, 9.91, 16.31], [-0.0, 13.88, 16.31], [-0.0, 11.81, 16.31], [0.0, 15.77, 16.31], [1.4, 9.84, 17.7], [4.18, 9.84, 17.7], [-1.39, 5.87, 17.71], [1.39, 13.8, 17.71], [-0.0, 15.82, 19.1], [0.0, 11.88, 19.1], [-2.79, 5.95, 19.1], [2.79, 9.91, 19.1], [-2.79, 7.84, 19.1], [2.79, 11.81, 19.1], [-1.44, 5.92, 20.62], [1.38, 13.79, 20.52], [1.45, 9.82, 20.62], [-1.37, 1.95, 20.52], [2.79, 11.84, 21.9], [-2.82, 7.86, 21.79], [-0.03, 9.82, 21.84], [-0.01, 13.84, 21.88], [0.01, 11.79, 21.99], [0.01, 15.8, 21.91], [1.45, 9.83, 23.79], [4.05, 9.8, 23.3], [-1.43, 5.93, 23.77], [-4.04, 5.94, 23.3], [0.01, 15.81, 24.64], [0.01, 11.81, 24.5], [-3.02, 5.89, 24.86], [3.04, 9.84, 24.87], [-2.98, 8.03, 25.46], [2.81, 11.85, 25.41], [0.8, 13.65, 25.77], [-0.78, 2.11, 25.77], [-3.09, 6.12, 39.03], [-0.92, 6.56, 39.25], [-0.92, 6.56, 36.86], [-3.09, 6.12, 36.88], [-3.09, 6.12, 34.6], [-0.92, 6.56, 34.6], [-0.92, 6.56, 32.33], [-3.09, 6.12, 32.37], [-3.1, 6.11, 30.09], [-0.92, 6.55, 30.09], [-0.89, 6.53, 28.01], [-3.02, 6.11, 27.8], [0.01, 15.81, 39.03], [-3.4, 8.32, 39.25], [-3.4, 8.32, 36.86], [0.01, 15.81, 36.88], [0.01, 15.81, 34.6], [-3.4, 8.32, 34.6], [-3.4, 8.32, 32.3], [0.01, 15.81, 32.34], [0.01, 15.81, 30.04], [-3.4, 8.31, 29.97], [-3.33, 8.28, 27.63], [0.01, 15.81, 27.72], [3.11, 9.65, 39.03], [-0.3, 2.16, 39.25], [-0.3, 2.16, 36.86], [3.11, 9.65, 36.88], [3.11, 9.65, 34.6], [-0.3, 2.16, 34.6], [-0.3, 2.15, 32.3], [3.11, 9.64, 32.37], [3.12, 9.66, 30.09], [-0.29, 2.14, 30.01], [-0.31, 2.15, 27.72], [3.04, 9.65, 27.8], [0.63, 11.41, 39.03], [2.8, 11.85, 39.25], [2.8, 11.85, 36.86], [0.63, 11.41, 36.88], [0.63, 11.41, 34.6], [2.8, 11.85, 34.6], [2.8, 11.85, 32.31], [0.63, 11.41, 32.37], [0.63, 11.44, 30.09], [2.8, 11.84, 29.98], [2.8, 11.85, 27.64], [0.64, 11.41, 27.81], [-1.85, 13.17, 39.03], [0.32, 13.61, 39.25], [0.32, 13.61, 36.86], [-1.85, 13.17, 36.88], [-1.85, 13.17, 34.6], [0.32, 13.61, 34.6], [0.32, 13.61, 32.3], [-1.85, 13.17, 32.35], [-1.85, 13.17, 30.05], [0.32, 13.62, 30.01], [0.33, 13.61, 27.72], [-1.84, 13.18, 27.68], [1.25, 7.0, 39.03], [3.42, 7.44, 39.25], [3.42, 7.44, 36.86], [1.25, 7.0, 36.88], [1.25, 7.0, 34.6], [3.42, 7.44, 34.6], [3.43, 7.44, 32.3], [1.25, 7.0, 32.39], [1.28, 6.99, 30.14], [3.43, 7.45, 29.97], [3.35, 7.48, 27.64], [1.24, 7.06, 27.92], [-1.23, 8.77, 39.03], [0.94, 9.2, 39.25], [0.94, 9.2, 36.86], [-1.23, 8.76, 36.88], [-1.23, 8.77, 34.6], [0.94, 9.21, 34.6], [0.94, 9.21, 32.33], [-1.23, 8.77, 32.39], [-1.26, 8.77, 30.14], [0.94, 9.21, 30.09], [0.91, 9.23, 28.01], [-1.22, 8.7, 27.91], [-3.71, 10.53, 39.03], [-1.54, 10.97, 39.25], [-1.54, 10.97, 36.86], [-3.71, 10.53, 36.88], [-3.71, 10.53, 34.6], [-1.54, 10.97, 34.6], [-1.54, 10.97, 32.31], [-3.71, 10.52, 32.35], [-3.71, 10.52, 30.05], [-1.54, 10.97, 30.01], [-1.54, 10.92, 27.73], [-3.71, 10.51, 27.68], [-0.61, 4.36, 39.03], [1.56, 4.8, 39.25], [1.56, 4.8, 36.86], [-0.61, 4.36, 36.88], [-0.61, 4.36, 34.6], [1.56, 4.8, 34.6], [1.56, 4.79, 32.31], [-0.61, 4.35, 32.37], [-0.61, 4.32, 30.09], [1.56, 4.79, 30.01], [1.56, 4.84, 27.72], [-0.62, 4.36, 27.81]], "relaxed_positions_A": [[1.21, 2.05, 6.83], [-1.24, 13.71, 6.83], [-0.0, 7.88, 7.76], [-0.03, 3.92, 8.0], [3.04, 5.9, 8.0], [-3.07, 9.89, 7.99], [2.77, 7.87, 7.88], [-2.77, 11.82, 7.99], [4.06, 5.95, 9.49], [1.21, 5.86, 9.19], [-4.08, 9.79, 9.48], [-1.24, 9.83, 9.21], [-2.8, 11.86, 10.76], [2.8, 7.92, 10.75], [-0.06, 1.98, 10.72], [0.05, 5.98, 10.72], [-0.01, 3.87, 10.71], [0.02, 7.84, 10.73], [-4.18, 9.84, 12.12], [-1.4, 9.84, 12.12], [-1.39, 13.8, 12.13], [1.39, 5.87, 12.13], [0.0, 7.89, 13.52], [0.0, 3.95, 13.52], [2.79, 5.95, 13.52], [-2.79, 9.91, 13.52], [2.79, 7.84, 13.52], [-2.79, 11.81, 13.52], [-1.39, 13.8, 14.91], [1.39, 5.87, 14.91], [-4.18, 9.84, 14.92], [-1.4, 9.84, 14.92], [-2.79, 11.86, 16.31], [2.79, 7.92, 16.31], [0.0, 1.98, 16.31], [0.0, 5.95, 16.31], [0.0, 3.88, 16.31], [0.0, 7.84, 16.31], [-4.18, 9.84, 17.7], [-1.4, 9.84, 17.7], [-1.39, 13.8, 17.71], [1.39, 5.87, 17.71], [0.0, 7.89, 19.1], [0.0, 3.95, 19.1], [2.79, 5.95, 19.1], [-2.79, 9.91, 19.1], [2.79, 7.84, 19.1], [-2.79, 11.81, 19.1], [-1.41, 13.82, 20.58], [1.35, 5.9, 20.53], [-4.14, 9.85, 20.57], [-1.35, 9.85, 20.52], [-2.78, 11.87, 21.83], [2.85, 7.87, 21.76], [0.02, 1.91, 21.86], [0.0, 5.92, 21.85], [0.01, 3.95, 21.99], [-0.02, 7.88, 22.0], [-4.19, 9.84, 23.42], [-1.47, 9.66, 23.3], [-1.35, 13.87, 23.48], [1.51, 6.14, 23.28], [-0.06, 7.85, 24.8], [0.07, 3.93, 24.5], [2.69, 5.87, 24.61], [-2.68, 10.0, 24.62], [3.04, 7.76, 25.53], [-2.8, 11.89, 24.54], [1.27, 5.5, 25.88], [-1.22, 10.37, 25.88], [1.21, 9.98, 6.83], [-1.24, 5.78, 6.83], [-0.0, 15.81, 7.76], [-0.03, 11.84, 8.0], [-2.54, 5.9, 8.0], [2.51, 9.89, 7.99], [-2.81, 7.87, 7.88], [2.8, 11.82, 7.99], [-1.52, 5.95, 9.49], [1.21, 13.79, 9.19], [1.5, 9.79, 9.48], [-1.24, 1.91, 9.21], [2.77, 11.86, 10.76], [-2.78, 7.92, 10.75], [-0.06, 9.91, 10.72], [0.05, 13.91, 10.72], [-0.01, 11.8, 10.71], [0.02, 15.77, 10.73], [1.4, 9.84, 12.12], [4.18, 9.84, 12.12], [-1.39, 5.87, 12.13], [1.39, 13.8, 12.13], [0.0, 15.82, 13.52], [0.0, 11.88, 13.52], [-2.79, 5.95, 13.52], [2.79, 9.91, 13.52], [-2.79, 7.84, 13.52], [2.79, 11.81, 13.52], [-1.39, 5.87, 14.91], [1.39, 13.8, 14.91], [1.4, 9.84, 14.92], [4.18, 9.84, 14.92], [2.79, 11.86, 16.31], [-2.79, 7.92, 16.31], [0.0, 9.91, 16.31], [0.0, 13.88, 16.31], [0.0, 11.81, 16.31], [0.0, 15.77, 16.31], [1.4, 9.84, 17.7], [4.18, 9.84, 17.7], [-1.39, 5.87, 17.71], [1.39, 13.8, 17.71], [0.0, 15.82, 19.1], [0.0, 11.88, 19.1], [-2.79, 5.95, 19.1], [2.79, 9.91, 19.1], [-2.79, 7.84, 19.1], [2.79, 11.81, 19.1], [-1.43, 5.91, 20.61], [1.37, 13.79, 20.51], [1.44, 9.8, 20.64], [-1.37, 1.95, 20.53], [2.79, 11.83, 21.87], [-2.83, 7.86, 21.78], [-0.06, 9.82, 21.82], [0.05, 13.85, 21.9], [0.02, 11.77, 22.01], [0.01, 15.81, 21.91], [1.49, 9.83, 23.98], [4.07, 9.78, 23.34], [-1.4, 5.81, 23.65], [-4.06, 5.96, 23.27], [0.1, 15.77, 24.65], [0.01, 11.83, 24.49], [-2.9, 5.61, 24.83], [3.1, 9.78, 24.89], [-3.11, 8.41, 25.62], [2.91, 11.76, 25.5], [0.93, 13.61, 25.85], [-0.69, 2.09, 25.83], [-3.1, 6.14, 39.14], [-0.93, 6.58, 39.35], [-0.93, 6.58, 36.96], [-3.1, 6.14, 36.98], [-3.1, 6.14, 34.7], [-0.93, 6.58, 34.7], [-0.93, 6.57, 32.39], [-3.1, 6.14, 32.5], [-3.1, 6.14, 30.22], [-0.92, 6.57, 30.09], [-0.94, 6.54, 27.97], [-3.07, 6.14, 28.02], [-0.0, 15.83, 39.14], [-3.41, 8.34, 39.35], [-3.41, 8.34, 36.96], [0.0, 15.83, 36.98], [0.0, 15.83, 34.7], [-3.41, 8.34, 34.7], [-3.4, 8.34, 32.38], [0.0, 15.83, 32.47], [0.01, 15.83, 30.16], [-3.42, 8.34, 30.03], [-3.34, 8.32, 27.68], [0.01, 15.82, 27.84], [3.1, 9.66, 39.14], [-0.31, 2.17, 39.35], [-0.31, 2.17, 36.96], [3.1, 9.66, 36.98], [3.1, 9.66, 34.7], [-0.31, 2.18, 34.7], [-0.31, 2.17, 32.37], [3.1, 9.66, 32.49], [3.12, 9.67, 30.2], [-0.3, 2.16, 30.06], [-0.31, 2.17, 27.77], [3.05, 9.67, 27.9], [0.62, 11.42, 39.14], [2.79, 11.86, 39.35], [2.79, 11.86, 36.96], [0.62, 11.42, 36.98], [0.62, 11.42, 34.7], [2.79, 11.87, 34.7], [2.79, 11.87, 32.38], [0.62, 11.42, 32.5], [0.62, 11.46, 30.21], [2.79, 11.86, 30.04], [2.8, 11.87, 27.75], [0.64, 11.43, 27.93], [-1.86, 13.19, 39.14], [0.31, 13.63, 39.35], [0.31, 13.63, 36.96], [-1.86, 13.19, 36.98], [-1.86, 13.19, 34.7], [0.31, 13.63, 34.7], [0.31, 13.63, 32.37], [-1.86, 13.18, 32.48], [-1.85, 13.2, 30.18], [0.3, 13.64, 30.05], [0.35, 13.64, 27.77], [-1.85, 13.2, 27.78], [1.24, 7.02, 39.14], [3.41, 7.46, 39.35], [3.41, 7.46, 36.96], [1.24, 7.02, 36.98], [1.24, 7.02, 34.7], [3.41, 7.46, 34.7], [3.41, 7.46, 32.36], [1.24, 7.01, 32.51], [1.26, 7.01, 30.23], [3.42, 7.47, 30.0], [3.36, 7.5, 27.73], [1.23, 7.08, 27.99], [-1.24, 8.78, 39.14], [0.93, 9.22, 39.35], [0.93, 9.22, 36.96], [-1.24, 8.78, 36.98], [-1.24, 8.78, 34.7], [0.93, 9.22, 34.7], [0.93, 9.22, 32.38], [-1.24, 8.79, 32.51], [-1.27, 8.77, 30.24], [0.93, 9.23, 30.12], [0.9, 9.24, 28.06], [-1.23, 8.73, 28.0], [-3.72, 10.54, 39.14], [-1.55, 10.98, 39.35], [-1.55, 10.98, 36.96], [-3.72, 10.54, 36.98], [-3.72, 10.54, 34.7], [-1.55, 10.98, 34.7], [-1.55, 10.98, 32.37], [-3.72, 10.54, 32.48], [-3.71, 10.54, 30.18], [-1.55, 10.99, 30.05], [-1.54, 10.96, 27.76], [-3.71, 10.55, 27.84], [-0.62, 4.38, 39.14], [1.55, 4.82, 39.35], [1.55, 4.82, 36.96], [-0.62, 4.38, 36.98], [-0.62, 4.38, 34.7], [1.55, 4.82, 34.7], [1.55, 4.82, 32.37], [-0.61, 4.37, 32.49], [-0.61, 4.36, 30.21], [1.56, 4.81, 30.05], [1.55, 4.86, 27.77], [-0.62, 4.37, 27.92]], "largest_force_eV_per_A": 0.041}, "notes_on_the_results": {"warnings": ["BaSrTi₂O₆'s bare levels, and so the dipole, are those of its partly filled plane, and may be far from a real surface's. So may the line-up, where the crystals hardly bond.", "The Fermi level has reached r²SCAN's own conduction band, whose carriers hold it back, so the barriers are less sure. The edges are read just behind the relaxed atoms.", "The crystals have begun to react or mix, and the values include that. These atoms have lost at least half of their shortest bonds to their own crystal, and are bonded to the other: 1 O of BaSrTi₂O₆ (from Ti to Hf)."]}, "run_times": ["structure search with the learned potential PET-MAD and D3 (248 atoms): 411 s on 16 vCPUs (Intel Xeon).", "r²SCAN+rVV10 potentials and edges of a bulk crystal in our DFT code (10 atoms): 10 s on 16 vCPUs (AMD EPYC).", "HSE06 band edges of a bulk crystal in our DFT code (10 atoms): 11 s on 16 vCPUs (AMD EPYC).", "r²SCAN+rVV10 relaxation of a slab in our DFT code, 3 runs (108 to 248 atoms): 151 to 1,417 s each on 16 vCPUs (AMD EPYC).", "r²SCAN+rVV10 single point of a slab in our DFT code (248 atoms): 746 s on 60 vCPUs (Intel Xeon).", "r²SCAN+rVV10 single point of a slab in our DFT code, 2 runs (108 to 140 atoms): 91 to 250 s each on 16 vCPUs (AMD EPYC)."]}